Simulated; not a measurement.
{"formula": "FrAsCl6", "space_group": "C2/c", "property": "band gap", "method": {"name": "HSE06, without phonons or spin–orbit coupling, but for the values that name the coupling", "program": "dft", "known_error": "In our tests on 150 semiconductors to which it gave 1 to 4 eV, HSE06 missed the measured gap by 0.3 eV on average, and was up to about 1 eV too narrow in ionic ones."}, "notes": ["The change that spin–orbit coupling makes to the gap is from HSE06 made self-consistent with it.", "The remaining notes are on the crystal's structure and ground state.", "Nearly all the compounds of Fr from which the hull is built are copies of like elements' compounds, so a missing competing phase is likelier than usual."], "values": {"band_gap_eV": 2.53, "gap_type": "direct", "valence_top_at": "Γ", "conduction_bottom_at": "Γ", "least_direct_gap_eV": 2.53, "band_gap_with_spin_orbit_eV": 2.52, "least_direct_gap_with_spin_orbit_eV": 2.52}, "structure": {"cell": {"a": 11.951, "b": 6.415, "c": 12.201, "beta": 104.09}, "sites": [["Fr", "4e", 0, 0.145, 0.25], ["As", "4c", 0.25, 0.25, 0], ["Cl", "8f", 0.0742, 0.3549, 0.8969], ["Cl", "8f", 0.1685, 0.0417, 0.5496], ["Cl", "8f", 0.2183, 0.4196, 0.153]], "relaxed_in": "r²SCAN+rVV10", "starting_structure": "a guess, made by putting other elements into another crystal's structure, with its cell estimated from like compounds, by learned potentials and a fit to DFT's volumes"}, "ground_state": {"method": "r²SCAN+rVV10", "program": "dft", "energy_above_hull_meV_per_atom": 0, "band_gap_eV": 1.57, "band_gap_with_spin_orbit_eV": 1.56, "magnetic_order": "none"}, "run_times": {"this_property": ["HSE06 single point with band energies (16 atoms, 24 k-points, bands at 3 k-points): 37 s on 32 vCPUs (Intel Xeon).", "HSE06 single point (16 atoms, 15 k-points): 16 s on 16 vCPUs (Intel Xeon).", "HSE06+SOC single point (16 atoms, 15 k-points): 7.8 min on 32 vCPUs (Intel Xeon).", "Together these used 4.5 vCPU-hours."]}}